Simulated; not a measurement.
{"series": "Adsorption of NHx on TiN(111), with a full layer of O in the places of the next N", "what_changes": "the number of H", "about": "These values are gathered from the members' own records, and the series may have further members that aren't given here. A pair of members is compared in the methods that have both. The methods disagree on it if two put it in opposite orders, each by more than any stated margin, and it's otherwise too close to tell if one is within that margin. Signs are counted likewise. A percentage is null where the mean size is within the margin. Agreement between methods doesn't show that they're right.", "quantities": [{"quantity": "adsorption energy, in eV", "methods_and_checks": ["Plane-wave PAW DFT, with one adsorbate in a periodic slab's cell. A learned potential proposed the poses, r²SCAN+rVV10 relaxed the best, and the other functionals took its lowest structure, which they relaxed again on metals and left as it was elsewhere, so another form may be lower in them. Each value is for the lowest structure found in which the adsorbate stays whole, counted from the clean slab and the free adsorbate, and is negative for binding. A member that reacted in every start, or in effect in its lowest structure, is missing. Reactions weren't searched for and no barrier was calculated, so a member with no remark on a lower product may be only metastable too. Members can also differ in their cell, as each one's coverage shows, and unlike surfaces in their slab's thickness and in how fully they're ended."], "members": [{"member": "N", "note": "1.1 per nm²; N bonded to the surface's Ti at 1.97 Å, with 6 Ti–N and 1 Ti–O bonds of the slab opened, reaching below the outermost atoms; its class is unchecked against measurements", "r²SCAN+rVV10": -1.86, "rev-vdW-DF2": -2.35, "vdW-DF2": -2.99, "RPBE": -2.4}, {"member": "NH2", "note": "1.1 per nm²; N bonded to the surface's Ti at 1.87 Å, with 3 Ti–N bonds of the slab opened; its class is unchecked against measurements", "r²SCAN+rVV10": -2.83, "rev-vdW-DF2": -2.83, "vdW-DF2": -3.37, "RPBE": -2.74}, {"member": "NH3", "note": "1.1 per nm²; N bonded to the surface's Ti at 2.21 Å; its class is unchecked against measurements; its own record has a doubt", "r²SCAN+rVV10": -0.7, "rev-vdW-DF2": -0.61, "vdW-DF2": -1.09, "RPBE": -0.47}], "agreement": {"margin": 0.05, "all methods": {"on_each_member's_sign": {"agree": 3, "disagree": 0}, "on_each_pair's_order": {"agree": 3, "disagree": 0}}, "rev-vdW-DF2 against r²SCAN+rVV10": {"on_each_member's_sign": {"agree": 3, "disagree": 0}, "on_each_pair's_order": {"agree": 3, "disagree": 0}, "mean_difference": -0.133, "mean_absolute_difference_as_percent_of_the_mean_size": 10.8, "mean_absolute_difference_in_changes_between_members_as_percent_of_their_mean_size": 27.2}, "vdW-DF2 against r²SCAN+rVV10": {"on_each_member's_sign": {"agree": 3, "disagree": 0}, "on_each_pair's_order": {"agree": 3, "disagree": 0}, "mean_difference": -0.687, "mean_absolute_difference_as_percent_of_the_mean_size": 38.2, "mean_absolute_difference_in_changes_between_members_as_percent_of_their_mean_size": 34.7}, "RPBE against r²SCAN+rVV10": {"on_each_member's_sign": {"agree": 3, "disagree": 0}, "on_each_pair's_order": {"agree": 3, "disagree": 0}, "mean_difference": -0.0733, "mean_absolute_difference_as_percent_of_the_mean_size": 16.0, "mean_absolute_difference_in_changes_between_members_as_percent_of_their_mean_size": 36.2}}}]}